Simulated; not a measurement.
{"formula": "Mo4Mn", "space_group": "I4/m", "property": "magnetocrystalline anisotropy and orbital moments", "method": {"name": "r²SCAN with spin–orbit coupling, in the projected form, by second variation, summed by tetrahedra", "program": "dft", "known_error": "On 20 ferromagnetic metals in our tests, given their measured structures and orders, it had the measured easy direction for 16 and the anisotropy constant within a factor of two for 10, but another order can reverse its sign. r²SCAN has no unique form for spins that can tilt. On 60 random magnets with small cells, in the DFT code but with smearing, older PAW data and coarser k-meshes, the spin–orbit part in its multicollinear form, which we trust less, differed from the projected form's by a median of 21%, and had the other sign for 6. In the projected form, second variation came within 10% of self-consistent runs for 56 of the 58 of those that had both."}, "notes": ["The anisotropy is for 0 K, and includes the dipolar energy. We haven't tested the orbital moments against measurements.", "The remaining notes are on the crystal's structure and ground state.", "r²SCAN can give a metal moments that are too large, or that the real one lacks, and can choose the wrong order."], "values": {"anisotropy_constant_MJ_per_m3": -1.04, "anisotropy_energy_meV_per_magnetic_atom": -0.49, "easy_plane_at_right_angles_to": "c", "direction_is_clear_of_the_k_point_error": true, "orbital_moments_μB": {"spins along c": {"Mn": 0.022}, "spins along a": {"Mn": 0.024}}}, "structure": {"cell": {"a": 6.944, "c": 3.164}, "sites": [["Mo", "8h", 0.1963, 0.3937, 0], ["Mn", "2a", 0, 0, 0]], "relaxed_in": "r²SCAN", "starting_structure": "a guess, made by putting other elements into a known structure and scaling its cell"}, "ground_state": {"method": "r²SCAN", "program": "dft", "energy_above_hull_meV_per_atom": 70, "magnetic_order": "antiferromagnetic"}, "notes_on_the_results": {"notes": ["In the calculated order, spins are parallel out to 3.16 Å, and opposed in all of the Mn–Mn pairs at 5.16 Å and in none at 6.33 Å. The real crystal's pattern can be another.", "Spin–orbit coupling is added to the collinear state by second variation. In r²SCAN the spin moments within atomic spheres are Mo ±0.32, Mn ±3.39 μB. The magnetic atoms are taken to be those of Mn.", "The spins lie in the plane at right angles to c. Along c they cost 0.49 meV per magnetic atom more, so K = −1.04 MJ/m³, to within about 0.02 from the k-points and how they are summed.", "In meV per magnetic atom, the energy along a less that along c is made of −0.52 from spin–orbit coupling in second variation with smearing, −0.02 from removing the smearing and +0.05 from the dipolar fields between the atoms (without a sample's shape). Half the change in each element's spin–orbit energy is Mo −0.54, Mn +0.01. That splits what two elements cause together equally between them, and would add up to the first part if second order were exact.", "Orbital moments are means over a site's atoms, projected on orthogonalised (Löwdin) atomic orbitals, in second variation, and positive where parallel to the atom's spin.", "The dipolar part is summed over the spin density of the run without spin–orbit coupling. It leaves out each atom's field on itself, taking an atom to be all the points that lie nearest to it.", "In its projected form, r²SCAN sees the spin density only along the direction that is being tested, so a tilt of the spins away from that direction has no exchange field.", "The finest k-mesh has 2,048 points. The directions' energies are summed on it by tetrahedra, which have no smearing but converge more slowly with the k-mesh. The density, the spin and orbital moments and the elements' shares have a Gaussian smearing of 0.1 eV. The PAW data and the cutoff, of 528 eV, are the defaults of the DFT code."]}, "run_times": {"this_property": ["r²SCAN single point (10 atoms, 256 k-points, spin-polarised): 30 s on 4 vCPUs (Intel Xeon).", "NumPy and SciPy, dipolar sum over the spin density: 7 s on 4 vCPUs (Intel Xeon).", "r²SCAN single point with force-theorem magnetic anisotropy, continued from the converged state (10 atoms, 256 k-points, 2,048-point k-mesh for the non-self-consistent bands, spin-polarised): 9.6 min on 4 vCPUs (Intel Xeon).", "Together these used 41 vCPU-minutes."]}}